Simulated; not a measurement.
{"series": "Pairs of O on a site of N with a defect on a site of N in zinc-blende BN, at the charge +2", "what_changes": "the partner", "about": "These values are gathered from the members' own records, and the series may have further members that aren't given here. A pair of members is compared in the methods that have both. The methods disagree on it if two put it in opposite orders, each by more than any stated margin, and it's otherwise too close to tell if one is within that margin. Signs are counted likewise. A percentage is null where the mean size is within the margin. Agreement between methods doesn't show that they're right.", "quantities": [{"quantity": "the relaxation volume with the Fermi level tied to the conduction band's edge, in Å³", "methods_and_checks": ["Plane-wave PAW DFT, from supercells' stresses, with each method on its own lattice. Against measurements, and as a share of their mean size, HSE06 missed the volumes of 12 dopants in Si, Ge, GaAs and diamond by 20% on average, the pressure shifts of 16 levels in Si, Ge, GaAs and InP by 19%, and the traceless dipoles of 6 defects in Si and diamond by 26%, with every clear sign right. Most of those levels' shifts are largely the band's own. No other host was checked, and so no oxide or nitride."], "members": [{"member": "O on a site of N", "note": "In the search this pair lay above its separated parts at every Fermi level, so it isn't bound, and would last only while they can't move.", "HSE06": 2.4, "DD-r²SCAN": 2.4, "r²SCAN": 2.6}, {"member": "S on a site of N", "note": "In the search this pair lay above its separated parts at every Fermi level, so it isn't bound, and would last only while they can't move.", "HSE06": 11.1, "DD-r²SCAN": 11.3, "r²SCAN": 11.5}, {"member": "a vacancy of N", "note": "In the search this pair lay above its separated parts at every Fermi level, so it isn't bound, and would last only while they can't move.", "HSE06": 1.0, "DD-r²SCAN": 1.1, "r²SCAN": 1.2}], "agreement": {"margin": 0.7, "all methods": {"on_each_member's_sign": {"agree": 3, "disagree": 0}, "on_each_pair's_order": {"agree": 3, "disagree": 0}}, "DD-r²SCAN against HSE06": {"on_each_member's_sign": {"agree": 3, "disagree": 0}, "on_each_pair's_order": {"agree": 3, "disagree": 0}, "mean_difference": 0.1, "mean_absolute_difference_as_percent_of_the_mean_size": 2.1, "mean_absolute_difference_in_changes_between_members_as_percent_of_their_mean_size": 2.0}, "r²SCAN against HSE06": {"on_each_member's_sign": {"agree": 3, "disagree": 0}, "on_each_pair's_order": {"agree": 3, "disagree": 0}, "mean_difference": 0.267, "mean_absolute_difference_as_percent_of_the_mean_size": 5.5, "mean_absolute_difference_in_changes_between_members_as_percent_of_their_mean_size": 2.0}}}]}